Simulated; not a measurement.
{"series": "Pairs of Al on a site of La with a defect between the sites in hexagonal La2O3, at the charge +1", "what_changes": "the partner", "about": "These values are gathered from the members' own records, and the series may have further members that aren't given here. A pair of members is compared in the methods that have both. The methods disagree on it if two put it in opposite orders, each by more than any stated margin, and it's otherwise too close to tell if one is within that margin. Signs are counted likewise. A percentage is null where the mean size is within the margin. Agreement between methods doesn't show that they're right.", "quantities": [{"quantity": "the relaxation volume with the Fermi level tied to the conduction band's edge, in Å³", "methods_and_checks": ["Plane-wave PAW DFT, from supercells' stresses, with each method on its own lattice. Against measurements, and as a share of their mean size, HSE06 missed the volumes of 12 dopants in Si, Ge, GaAs and diamond by 20% on average, the pressure shifts of 16 levels in Si, Ge, GaAs and InP by 19%, and the traceless dipoles of 6 defects in Si and diamond by 26%, with every clear sign right. Most of those levels' shifts are largely the band's own. No other host was checked, and so no oxide or nitride."], "members": [{"member": "an interstitial H", "HSE06": 0.1, "DD-r²SCAN": -1.2, "r²SCAN": -1.1}, {"member": "an interstitial O", "HSE06": 4.2, "DD-r²SCAN": 2.3, "r²SCAN": 1.2}], "agreement": {"margin": 0.7, "all methods": {"on_each_member's_sign": {"agree": 1, "disagree": 0, "too_close_to_tell": 1}, "on_each_pair's_order": {"agree": 1, "disagree": 0}}, "DD-r²SCAN against HSE06": {"on_each_member's_sign": {"agree": 1, "disagree": 0, "too_close_to_tell": 1}, "on_each_pair's_order": {"agree": 1, "disagree": 0}, "mean_difference": -1.6, "mean_absolute_difference_as_percent_of_the_mean_size": 74.4, "mean_absolute_difference_in_changes_between_members_as_percent_of_their_mean_size": 14.6}, "r²SCAN against HSE06": {"on_each_member's_sign": {"agree": 1, "disagree": 0, "too_close_to_tell": 1}, "on_each_pair's_order": {"agree": 1, "disagree": 0}, "mean_difference": -2.1, "mean_absolute_difference_as_percent_of_the_mean_size": 97.7, "mean_absolute_difference_in_changes_between_members_as_percent_of_their_mean_size": 43.9}}}]}